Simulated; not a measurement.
{"series": "Wet etching by HF₂⁻, with 6 further water molecules: Ge(SiH₃)–SiH₃, with H or OH on the centre", "what_changes": "the number of OH groups on the centre", "about": "These values are gathered from the members' own records, and the series may have further members that aren't given here. A pair of members is compared in the methods that have both. The methods disagree on it if two put it in opposite orders, each by more than any stated margin, and it's otherwise too close to tell if one is within that margin. Signs are counted likewise. A percentage is null where the mean size is within the margin. Agreement between methods doesn't show that they're right.", "quantities": [{"quantity": "the free-energy barrier at 25 °C, in kJ/mol, as the largest rise from the separate reactants, their complex or an intermediate", "methods_and_checks": ["Each cluster is a free molecule, whose name gives the bond that breaks after a dash, or as atoms 1 and 2 of its SMILES, and one step's rate isn't a film's etch rate. The functionals' values are def2-TZVPD single points by PySCF 2.15.1, in SMD water unless another continuum is named, on B3LYP-D4's structures, which a learned potential proposed, and with B3LYP-D4's vibrations. Any CCSD(T) is Psi4 1.11's DLPNO, with MP2's correction to the basis limit and ωB97M-V's solvation. The separate reactants are the cluster alone, and the etchant with its waters, each at 1 mol/L but for water, which is pure. Every method's barrier is along the path whose top is the lowest found by ωB97M-V, though it may start from a minimum beside that path, and every method's highest free energy is on that same path, which needn't be the lowest by the other methods. These calculations missed their check against measurements. ωB97M-V's barriers are 13 kJ/mol (17%) off on average for molecules in water, and order 49 of 53 clearly different pairs rightly, but its differences are about as far off as the measured ones are large. Against films' etch rates it's 27 kJ/mol (30%) off for Si, Ge and their compounds, and 44 (54%) too low for metals' oxides. It orders only 24 of 35 clear pairs of films rightly, and wrongly makes nitride faster than silica in dilute HF, and Ge slower than Si in H₂O₂."], "members": [{"member": "GeH₂(SiH₃)–SiH₃", "note": "Direct.", "ωB97M-V": 161.5, "PBE0-D3(BJ)": 166.0, "r²SCAN-D4": 161.7, "LC-ωPBE-D3(BJ)": 171.1, "ωB97M-V in C-PCM": 168.4}, {"member": "Ge(SiH₃)(OH)₂–SiH₃", "note": "Associative.", "ωB97M-V": 140.1, "PBE0-D3(BJ)": 131.0, "r²SCAN-D4": 133.6, "LC-ωPBE-D3(BJ)": 148.2, "ωB97M-V in C-PCM": 135.8}], "agreement": {"margin": 4.0, "all methods": {"on_each_member's_sign": {"agree": 2, "disagree": 0}, "on_each_pair's_order": {"agree": 1, "disagree": 0}}, "PBE0-D3(BJ) against ωB97M-V": {"on_each_member's_sign": {"agree": 2, "disagree": 0}, "on_each_pair's_order": {"agree": 1, "disagree": 0}, "mean_difference": -2.3, "mean_absolute_difference_as_percent_of_the_mean_size": 4.5, "mean_absolute_difference_in_changes_between_members_as_percent_of_their_mean_size": 63.6}, "r²SCAN-D4 against ωB97M-V": {"on_each_member's_sign": {"agree": 2, "disagree": 0}, "on_each_pair's_order": {"agree": 1, "disagree": 0}, "mean_difference": -3.15, "mean_absolute_difference_as_percent_of_the_mean_size": 2.2, "mean_absolute_difference_in_changes_between_members_as_percent_of_their_mean_size": 31.3}, "LC-ωPBE-D3(BJ) against ωB97M-V": {"on_each_member's_sign": {"agree": 2, "disagree": 0}, "on_each_pair's_order": {"agree": 1, "disagree": 0}, "mean_difference": 8.85, "mean_absolute_difference_as_percent_of_the_mean_size": 5.9, "mean_absolute_difference_in_changes_between_members_as_percent_of_their_mean_size": 7.0}, "ωB97M-V in C-PCM against ωB97M-V": {"on_each_member's_sign": {"agree": 2, "disagree": 0}, "on_each_pair's_order": {"agree": 1, "disagree": 0}, "mean_difference": 1.3, "mean_absolute_difference_as_percent_of_the_mean_size": 3.7, "mean_absolute_difference_in_changes_between_members_as_percent_of_their_mean_size": 52.3}}}, {"quantity": "the path's highest free energy above the separate reactants at 25 °C, in kJ/mol", "methods_and_checks": ["Each cluster is a free molecule, whose name gives the bond that breaks after a dash, or as atoms 1 and 2 of its SMILES, and one step's rate isn't a film's etch rate. The functionals' values are def2-TZVPD single points by PySCF 2.15.1, in SMD water unless another continuum is named, on B3LYP-D4's structures, which a learned potential proposed, and with B3LYP-D4's vibrations. Any CCSD(T) is Psi4 1.11's DLPNO, with MP2's correction to the basis limit and ωB97M-V's solvation. The separate reactants are the cluster alone, and the etchant with its waters, each at 1 mol/L but for water, which is pure. Every method's barrier is along the path whose top is the lowest found by ωB97M-V, though it may start from a minimum beside that path, and every method's highest free energy is on that same path, which needn't be the lowest by the other methods. These calculations missed their check against measurements. ωB97M-V's barriers are 13 kJ/mol (17%) off on average for molecules in water, and order 49 of 53 clearly different pairs rightly, but its differences are about as far off as the measured ones are large. Against films' etch rates it's 27 kJ/mol (30%) off for Si, Ge and their compounds, and 44 (54%) too low for metals' oxides. It orders only 24 of 35 clear pairs of films rightly, and wrongly makes nitride faster than silica in dilute HF, and Ge slower than Si in H₂O₂."], "members": [{"member": "GeH₂(SiH₃)–SiH₃", "ωB97M-V": 161.5, "PBE0-D3(BJ)": 166.0, "r²SCAN-D4": 161.7, "LC-ωPBE-D3(BJ)": 171.1, "ωB97M-V in C-PCM": 168.4}, {"member": "Ge(SiH₃)(OH)₂–SiH₃", "ωB97M-V": 140.1, "PBE0-D3(BJ)": 131.0, "r²SCAN-D4": 133.6, "LC-ωPBE-D3(BJ)": 148.2, "ωB97M-V in C-PCM": 135.8}], "agreement": {"margin": 4.0, "all methods": {"on_each_member's_sign": {"agree": 2, "disagree": 0}, "on_each_pair's_order": {"agree": 1, "disagree": 0}}, "PBE0-D3(BJ) against ωB97M-V": {"on_each_member's_sign": {"agree": 2, "disagree": 0}, "on_each_pair's_order": {"agree": 1, "disagree": 0}, "mean_difference": -2.3, "mean_absolute_difference_as_percent_of_the_mean_size": 4.5, "mean_absolute_difference_in_changes_between_members_as_percent_of_their_mean_size": 63.6}, "r²SCAN-D4 against ωB97M-V": {"on_each_member's_sign": {"agree": 2, "disagree": 0}, "on_each_pair's_order": {"agree": 1, "disagree": 0}, "mean_difference": -3.15, "mean_absolute_difference_as_percent_of_the_mean_size": 2.2, "mean_absolute_difference_in_changes_between_members_as_percent_of_their_mean_size": 31.3}, "LC-ωPBE-D3(BJ) against ωB97M-V": {"on_each_member's_sign": {"agree": 2, "disagree": 0}, "on_each_pair's_order": {"agree": 1, "disagree": 0}, "mean_difference": 8.85, "mean_absolute_difference_as_percent_of_the_mean_size": 5.9, "mean_absolute_difference_in_changes_between_members_as_percent_of_their_mean_size": 7.0}, "ωB97M-V in C-PCM against ωB97M-V": {"on_each_member's_sign": {"agree": 2, "disagree": 0}, "on_each_pair's_order": {"agree": 1, "disagree": 0}, "mean_difference": 1.3, "mean_absolute_difference_as_percent_of_the_mean_size": 3.7, "mean_absolute_difference_in_changes_between_members_as_percent_of_their_mean_size": 52.3}}}]}